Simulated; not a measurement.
{"series": "Local modes of Al_Y–O_i in bixbyite Y₂O₃, by charge", "what_changes": "the charge", "about": "These values are gathered from the members' own records, and the series may have further members that aren't given here. A pair of members is compared in the methods that have both. The methods disagree on it if two put it in opposite orders, each by more than any stated margin, and it's otherwise too close to tell if one is within that margin. Signs are counted likewise. A percentage is null where the mean size is within the margin. Agreement between methods doesn't show that they're right.", "quantities": [{"quantity": "the harmonic wavenumber of the highest local vibrational mode of the defect's light atoms and their neighbours, in cm⁻¹", "methods_and_checks": ["Plane-wave PAW DFT in VASP, by finite displacements, in cells of 64 to 224 sites. Each method relaxes the defect itself, on one fixed lattice. A mode counts as local only outside the host's phonon bands, so a defect with none may still vibrate faster than one whose mode lies in a gap between them. Another method's value is for the mode that is highest in r²SCAN, though it may not be that method's own highest. It's r²SCAN's value times their ratio, which may be from a smaller cell or fewer k-points. A small v is a vacancy. For modes of heavier atoms, r²SCAN passed a check against 45 measured lines in semiconductors, with none in an oxide. It found no mode for one. Its harmonic values of the rest were 2.0% off on average and 9% at worst, and its changes between defects in one host were 8% off, with the right sign in 269 of the 270 that were over 3%. HSE06 was about 2% off, and PBEsol and RPBE 3 to 4% too low."], "members": [{"member": "-2", "note": "In r²SCAN it lies 27% above the host's phonon bands. The light atom with the largest share is O (68%), which is nearest to Al at 1.75 Å and Y at 2.21 Å.", "r²SCAN": 787.0, "HSE06": 789.0, "PBEsol": 756.0, "RPBE": 755.0}, {"member": "0", "note": "In r²SCAN it lies 41% above the host's phonon bands. The light atom with the largest share is O (45%), which is nearest to O at 1.49 Å and Al at 1.93 Å.", "r²SCAN": 873.0, "HSE06": 974.0, "PBEsol": 863.0, "RPBE": 828.0}, {"member": "+2", "note": "In r²SCAN it lies 45% above the host's phonon bands. The light atom with the largest share is O (53%), which is nearest to O at 1.45 Å and O at 1.46 Å.", "r²SCAN": 899.0, "HSE06": 1001.0, "PBEsol": 870.0, "RPBE": 842.0}], "agreement": {"margin": 10.0, "all methods": {"on_each_member's_sign": {"agree": 3, "disagree": 0}, "on_each_pair's_order": {"agree": 2, "disagree": 0, "too_close_to_tell": 1}}, "HSE06 against r²SCAN": {"on_each_member's_sign": {"agree": 3, "disagree": 0}, "on_each_pair's_order": {"agree": 3, "disagree": 0}, "mean_difference": 68.3, "mean_absolute_difference_as_percent_of_the_mean_size": 8.0, "mean_absolute_difference_in_changes_between_members_as_percent_of_their_mean_size": 89.3}, "PBEsol against r²SCAN": {"on_each_member's_sign": {"agree": 3, "disagree": 0}, "on_each_pair's_order": {"agree": 2, "disagree": 0, "too_close_to_tell": 1}, "mean_difference": -23.3, "mean_absolute_difference_as_percent_of_the_mean_size": 2.7, "mean_absolute_difference_in_changes_between_members_as_percent_of_their_mean_size": 18.8}, "RPBE against r²SCAN": {"on_each_member's_sign": {"agree": 3, "disagree": 0}, "on_each_pair's_order": {"agree": 3, "disagree": 0}, "mean_difference": -44.7, "mean_absolute_difference_as_percent_of_the_mean_size": 5.2, "mean_absolute_difference_in_changes_between_members_as_percent_of_their_mean_size": 22.3}}}]}